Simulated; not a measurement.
{"formula": "Ta4VRu3", "space_group": "P4/mmm", "property": "plasma frequency and Fermi velocity", "method": {"name": "r²SCAN", "program": "The DFT code and BoltzTraP2 26.3.1", "known_error": "In our tests on 28 metals, its plasma frequencies missed the measured ones by 13% in the median and were mostly too high, most of all in the magnets Fe and FeSn, at 1.7 and 2.6 times the measured."}, "notes": ["BoltzTraP2 interpolated the bands from 396 irreducible k-points. The sums over the Fermi surface are at 300 K, without spin–orbit coupling. The plasma frequency is Drude's, unscreened. All electrons are taken to have one mean free path λ, which isn't calculated. Correlations that make electrons heavier are left out."], "caution": "The crystal's structure or ground state is in some doubt; see the notes after the results.", "structure": {"cell": {"a": 4.445, "c": 6.307}, "sites": [["Ta", "4i", 0, 0.5, 0.2447], ["V", "1a", 0, 0, 0], ["Ru", "1b", 0, 0, 0.5], ["Ru", "1c", 0.5, 0.5, 0], ["Ru", "1d", 0.5, 0.5, 0.5]], "relaxed_in": "r²SCAN", "starting_structure": "a guess, made by putting other elements into another crystal's structure, and relaxing or resizing it with learned potentials"}, "values": {"plasma_frequency_eV": 3.86, "rms_fermi_velocity_1e5_m_per_s": 4.15, "resistivity_times_mean_free_path_1e-16_ohm_m2": 15.0, "lowest_plasma_frequency_eV": 3.66, "highest_plasma_frequency_eV": 3.96, "resistivity_times_mean_free_path_along_best_axis_1e-16_ohm_m2": 14.2, "resistivity_times_mean_free_path_along_worst_axis_1e-16_ohm_m2": 17.0}, "ground_state": {"method": "r²SCAN", "program": "dft", "energy_above_hull_meV_per_atom": 5, "magnetic_order": "none"}, "notes_on_the_results": {"notes": ["The plasma frequency is 3.96 eV in the ab plane and 3.66 along c, with a root mean square of 3.86. On their own k-mesh, these sums have 0.52 states per eV and atom at the Fermi level.", "The resistivity times λ is 14.2 × 10⁻¹⁶ Ω m² in the ab plane and 17.0 along c, with a harmonic mean of 15.0.", "The remaining notes are on the crystal's structure and ground state.", "Learned potentials relaxed some other structures of this formula and put them higher, and DFT didn't calculate them, so one may still be lower."]}, "run_times": {"this_property": ["r²SCAN single point with band energies, 2 runs (8 atoms, 392 k-points): 15 s (bands at 72 k-points) and 19 s (bands at 168 k-points) on 4 vCPUs (AMD EPYC).", "r²SCAN single point with band energies, 3 runs (8 atoms, 392 k-points): from 12 s to 15 s (both of those: bands at 320 k-points) on 16 vCPUs (AMD EPYC), summing to 41 s.", "BoltzTraP2, band interpolation and Boltzmann transport, 3 runs (8 atoms, 9 bands): from 6 s (168 irreducible k-points) to 9 s (396 irreducible k-points) on 4 vCPUs (AMD EPYC), summing to 23 s.", "Together these used 15 vCPU-minutes."]}}